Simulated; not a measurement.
{"reaction": "Ni(CO)3 + HI → NiHI(CO)3", "what": "Oxidative addition in the gas: the metal inserts into the I–H bond of HI.", "about": "One reaction of two uncharged molecules in the gas. The first is a precursor for atomic layer or chemical vapour deposition, a fragment of one or the product of its earlier exchanges, and the other a co-reactant, etchant, by-product or radical that it may meet. Such reactions run where doses overlap, and are only analogues of those on a surface. The reaction was listed by rule, so the same pair may react faster in another way, and its molecules may never have been made. Each is taken as a monomer, though some, such as BH3 and many of Al's, dimerise. Formulas show which atoms are joined, and no multiple bonds.", "method": {"program": "PySCF 2.15.1, in Gaussian basis sets with density fitting. Elements beyond Kr have scalar-relativistic core potentials, and lighter ones no relativity.", "search": "The learned potential OrbMol-v2 searched each molecule's shapes, conformers and spins. It sought the path from random guesses with the bonds half made, and by drawing the free molecules together, and followed each saddle down on both sides. Isomers of one complex are taken to interconvert freely.", "structures": "The lowest few forms of each molecule and the lowest path's saddles were relaxed in ωB97X-D3(BJ), in def2-TZVP with def2-SVP on C and H. So were that path's intermediates, and the reactants' complex and the deepest one where the potential binds them by over 34 kJ/mol, in one whole spin. That functional also gave the harmonic vibrations (by finite differences), the dipoles, the Mayer bond orders and the Hirshfeld charges, whose free atoms are spherical, spin-restricted Hartree–Fock ones. A structure that is marked as repeated is ωB97X-V's instead, as are its vibrations.", "energies": "Single points on those structures in def2-TZVPD, with no counterpoise correction. ωB97M-V is the main method, and each molecule has the spin that is lowest in it. Open shells are unrestricted, and so is a singlet saddle, pair's complex or molecule with a partly filled d shell, where ωB97X-D3(BJ) finds that lower. Those states were tested for stability only in that functional, from which the others start. The d⁰ molecules of Cr, Ru and Os were tested too, unless a doubt says otherwise, but are taken as open shells only where all four functionals prefer that by 8 kJ/mol or more, since exact exchange favours it. Other singlet molecules are restricted and untested. r²SCAN has no exact exchange, and usually puts barriers too low. Spin–orbit coupling is left out, but for the levels of free O, OH and halogen atoms, which are from separate first-order PBE0 runs in our DFT code.", "CCSD(T)": "On restricted Hartree–Fock orbitals with a frozen core, in def2-TZVPP, plus MP2's change on going to def2-QZVPP. It isn't extrapolated to a complete basis. Transition metals' outer s and p shells, and the d shells of Ga to Br and In to I, are correlated in these valence bases with no counterpoise correction, which overbinds their saddles and complexes (by up to 26 kJ/mol, or 39%, in a few tests in MP2).", "thermal_terms": "Ideal gases at 1 bar, of rigid rotors with unscaled harmonic vibrations, each in one conformer. The entropy of modes under about 100 cm⁻¹ is damped by Grimme's formula. All the methods share these terms.", "rates": "Transition-state theory from the free reactants over each saddle, with Eckart's tunnelling. That is in series with their meeting, as hard spheres 5 Å across, and with the products' parting, by detailed balance with such a meeting (or for a single product, with its falling apart at kT/h). They're forward rates, in the limit of high pressure, with any complex in a steady state. An error of 10 kJ/mol changes one eightfold at 300 °C. The shared entropies' error can be tenfold too, and isn't in the spread."}, "known_errors": ["Against measurements on small molecules, ωB97M-V missed three of our five marks. Its reaction enthalpies are off by 7 kJ/mol on average (8%) in 27 cases with no transition metal, which passed, and by 20 (24%) in 14 with one, which missed. Its 16 rates of abstraction are off threefold on average, which passed. Its 12 other rates are off twentyfold, and their changes between like cases by 106%, which missed. The worst are its only two of transition metals: Ti(NMe2)4 with NH3 is ten million times too slow, for no known reason, and Fe(CO)4 with H2, which changes spin, 20,000 times too fast. Its 20 activation energies are off by 7 kJ/mol (42%), which missed. In that order CCSD(T), which lacks that Ti case, is off by 6%, 16%, elevenfold, eightfold and 21%. Four more cases have no calculated rate. Nearly all the rates are of silanes and germanes, and none is of Mo, W, Ru, Rh or Ir, nor of an exchange between centres, a silylation, an addition to an oxo or a transfer of O.", "In 47 random cases with a rate, most of them small, a separate search from other random starts gave one over ten times higher in 1 (2%), by 300,000 times, and over ten times lower in 2.", "DFT refines only the potential's lowest saddle for a stage, unless that fails. "], "molecules": {"Ni(CO)3": {"spin": "singlet", "charges_e": ["Ni -0.04"], "dipole_D": 0.0, "symmetry_number": 6}, "HI": {"spin": "singlet", "reacting_bonds": ["I–H 1.61 Å, order 0.99"], "charges_e": ["I -0.06"], "dipole_D": 0.51, "symmetry_number": 1}, "NiHI(CO)3": {"spin": "singlet", "reacting_bonds": ["Ni–I 2.52 Å, order 0.82", "Ni–H 1.44 Å, order 0.77"], "charges_e": ["Ni -0.03"], "dipole_D": 3.63, "symmetry_number": 3}}, "the_parted_bond_in_the_product": "I–H 3.96 Å, order 0.08", "reaction_enthalpy_at_298_K_kJ_mol": {"ωB97M-V": -23.0, "PW6B95-D3(BJ)": -16.2, "PBE0-D3(BJ)": -21.0, "r²SCAN-D4": -26.6, "CCSD(T)": -38.6, "range": "22.4 kJ/mol, 89% of their mean size", "signs": "agree"}, "of_which_zero_point_kJ_mol": 9.0, "reaction_entropy_at_298_K_J_mol_K": -143.5, "ωB97M-V_reaction_free_energy_at_1_bar_kJ_mol": {"100 °C": 31.1, "200 °C": 46.0, "300 °C": 61.0, "400 °C": 75.9}, "paths": [{"whole_spin": "singlet", "tries": 192, "path": "The lowest found. A lower one may exist.", "stages": [{"repeated": "So it was repeated in ωB97X-V, which gave any structure and vibrations here.", "no_saddle_in_DFT": "On the potential the free reactants can fall together into an intermediate with both the old and the new bonds with no barrier. ωB97X-V single points at 20 places on that approach, from +2 to -20 kJ/mol over those molecules in their lowest spins (with the zero of the first run), rise by 12 kJ/mol, so there may be a barrier of up to about that, but a search from their top found no saddle of this reaction."}, {"saddle_between": "an intermediate with both the old and the new bonds and the product, by descents in DFT", "imaginary_mode_cm-1": "252i", "enthalpy_over_the_free_reactants_at_298_K_kJ_mol": {"ωB97M-V": 8.9, "PW6B95-D3(BJ)": 10.6, "PBE0-D3(BJ)": 4.6, "r²SCAN-D4": 7.6, "CCSD(T)": -5.9, "range": "16.5 kJ/mol, of values near zero", "signs": "differ"}, "of_which_zero_point_kJ_mol": 7.2, "entropy_at_298_K_J_mol_K": -143.1, "parting": ["I–H 3.40 Å, order 0.00"], "forming": ["Ni–I 2.59 Å, order 0.68", "Ni–H 1.45 Å, order 0.76"], "charge_on_the_first_reactants_atoms_e": 0.33, "structure_Å": "Ni 0.00 0.00 0.00; C 1.05 1.57 0.30; O 1.61 2.50 0.58; C 1.10 -1.30 0.56; O 1.74 -2.14 0.96; C -1.38 0.65 -0.95; O -2.29 1.03 -1.50; I -1.25 0.16 2.26; H -0.44 -1.15 -0.76"}], "lowest_complexes_found": [{"what": "an intermediate with both the old and the new bonds", "enthalpy_over_the_free_reactants_at_298_K_kJ_mol": {"ωB97M-V": -20.8, "PW6B95-D3(BJ)": -20.5, "PBE0-D3(BJ)": -29.1, "r²SCAN-D4": -41.7, "range": "21.2 kJ/mol, 76% of their mean size", "signs": "agree"}, "entropy_at_298_K_J_mol_K": -129.6, "parting": ["I–H 1.76 Å, order 0.61"], "forming": ["Ni–I 2.65 Å, order 0.52", "Ni–H 1.62 Å, order 0.34"], "charge_on_the_first_reactants_atoms_e": 0.0}]}], "rates": {"°C": [100, 200, 300, 400], "log10_rate_constant_cm3_per_molecule_and_s": {"ωB97M-V": [-15.2, -14.8, -14.5, -14.2], "PW6B95-D3(BJ)": [-15.4, -14.9, -14.6, -14.4], "PBE0-D3(BJ)": [-14.6, -14.3, -14.1, -13.9], "r²SCAN-D4": [-15.0, -14.6, -14.4, -14.2], "CCSD(T)": [-13.1, -13.1, -13.1, -13.1], "range": [2.3, 1.8, 1.5, 1.3]}, "ωB97M-V_log10_chance_per_collision": [-5.6, -5.2, -5.0, -4.8], "ωB97M-V_limited_at_300_°C_by": "a saddle", "ωB97M-V_tunnelling_factor_at_the_highest_saddle": [1.0, 1.0, 1.0, 1.0]}, "doubts": ["A single product has to lose its energy in collisions, so at a reactor's low pressure the rate can be far lower, or the product may fall apart in another way.", "Some of these results are doubtful; see the notes after them."], "notes_on_the_results": {"doubts": ["CCSD(T) is unsure for NiHI(CO)3, whose T1 diagnostic is 0.046.", "A stage of the singlet path has no saddle in DFT, and its rate takes that stage to be no bottleneck."]}, "run_times": ["search over shapes, conformers and spins, with the learned potential OrbMol-v2, 3 runs (2 to 9 atoms): 7 to 35 s each on 4 vCPUs (AMD EPYC, Intel Xeon).", "ωB97X-D3(BJ) relaxations and vibrations, and single points in four functionals, in PySCF, 2 runs (7 to 9 atoms): 214 to 2,812 s each on 8 vCPUs (AMD EPYC, Intel Xeon).", "ωB97X-D3(BJ) relaxations and vibrations, and single points in four functionals, in PySCF (2 atoms): 11 s on 4 vCPUs (AMD EPYC).", "search for a reaction's path, with the learned potential OrbMol-v2, 2 runs (9 atoms): 153 to 270 s each on 16 vCPUs (AMD EPYC).", "ωB97X-D3(BJ) single points along a path, and a saddle search from its top, in PySCF (9 atoms): 1,934 s on 8 vCPUs (AMD EPYC).", "ωB97X-V single points along a path, and a saddle search from its top, in PySCF (9 atoms): 2,523 s on 32 vCPUs (AMD EPYC).", "ωB97X-D3(BJ) saddle search and vibrations, and single points in four functionals, in PySCF (9 atoms): 1,322 s on 8 vCPUs (AMD EPYC).", "ωB97X-D3(BJ) relaxation of a complex, its vibrations, and single points in four functionals, in PySCF, 2 runs (9 atoms): 997 to 1,414 s each on 8 vCPUs (AMD EPYC, Intel Xeon).", "ωB97X-V relaxation of a complex, its vibrations, and single points in four functionals, in PySCF (9 atoms): 636 s on 32 vCPUs (Intel Xeon).", "CCSD(T) in a triple-zeta basis, and MP2 in that and a quadruple-zeta one, in PySCF, 3 runs (7 to 9 atoms): 718 to 2,544 s each on 16 vCPUs (AMD EPYC, Intel Xeon).", "CCSD(T) in a triple-zeta basis, and MP2 in that and a quadruple-zeta one, in PySCF (2 atoms): 5 s on 4 vCPUs (AMD EPYC)."]}